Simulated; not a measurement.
{"formula": "CaPd3Sn2", "space_group": "Pnma", "property": "plasma frequency and Fermi velocity", "method": {"name": "r²SCAN", "program": "The DFT code and BoltzTraP2 26.3.1", "known_error": "In our tests on 28 metals, its plasma frequencies missed the measured ones by 13% in the median and were mostly too high, most of all in the magnets Fe and FeSn, at 1.7 and 2.6 times the measured."}, "notes": ["BoltzTraP2 interpolated the bands from 1372 irreducible k-points. The sums over the Fermi surface are at 300 K, without spin–orbit coupling. The plasma frequency is Drude's, unscreened. All electrons are taken to have one mean free path λ, which isn't calculated. Correlations that make electrons heavier are left out."], "caution": "The crystal's structure or ground state is in some doubt; see the notes after the results.", "values": {"plasma_frequency_eV": 3.74, "rms_fermi_velocity_1e5_m_per_s": 5.05, "resistivity_times_mean_free_path_1e-16_ohm_m2": 19.2, "lowest_plasma_frequency_eV": 2.5, "highest_plasma_frequency_eV": 5.06, "resistivity_times_mean_free_path_along_best_axis_1e-16_ohm_m2": 11.4, "resistivity_times_mean_free_path_along_worst_axis_1e-16_ohm_m2": 35.8}, "structure": {"cell": {"a": 9.815, "b": 4.718, "c": 10.135}, "sites": [["Ca", "4c", 0.2354, 0.25, 0.068], ["Pd", "4c", 0.1045, 0.25, 0.3632], ["Pd", "4c", 0.2495, 0.25, 0.7723], ["Pd", "4c", 0.483, 0.25, 0.5979], ["Sn", "4c", 0.0188, 0.25, 0.6265], ["Sn", "4c", 0.3843, 0.25, 0.3528]], "relaxed_in": "r²SCAN", "starting_structure": "a guess, made by putting other elements into another crystal's structure, and relaxing or resizing it with learned potentials"}, "ground_state": {"method": "r²SCAN", "program": "dft", "energy_above_hull_meV_per_atom": 0, "magnetic_order": "none"}, "notes_on_the_results": {"notes": ["The plasma frequency is 5.06 eV along b, 3.18 along a and 2.50 along c, with a root mean square of 3.74. On their own k-mesh, these sums have 0.41 states per eV and atom at the Fermi level.", "The resistivity times λ is 11.4 × 10⁻¹⁶ Ω m² along b, 24.5 along a and 35.8 along c, with a harmonic mean of 19.2.", "The remaining notes are on the crystal's structure and ground state.", "Learned potentials relaxed some other structures of this formula and put them higher, and DFT didn't calculate them, so one may still be lower."]}, "run_times": {"this_property": ["r²SCAN single point with band energies, 12 runs (24 atoms, 108 k-points): from 19 s (bands at 90 k-points) to 3.4 min (bands at 320 k-points) on 16 vCPUs, summing to 25 min.", "BoltzTraP2, band interpolation and Boltzmann transport, 5 runs (24 atoms, 12 bands): from 2 s (39 irreducible k-points) to 10 s (1,372 irreducible k-points) on 4 vCPUs (AMD EPYC), summing to 23 s.", "Together these used 6.6 vCPU-hours."]}}